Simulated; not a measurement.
{"reaction": "Mo(CH2CHCH2)Cp(CO)2 + BCl3 → MoCpCl(CO)2 + BCl2CH2CHCH2", "what": "Exchange of ligands in the gas: CH2CHCH2 on Mo changes places with Cl on the B of BCl3.", "abbreviations": {"Cp": "cyclopentadienyl, C5H5", "CH2CHCH2": "allyl"}, "about": "One reaction of two uncharged molecules in the gas. The first is a precursor for atomic layer or chemical vapour deposition, a fragment of one or the product of its earlier exchanges, and the other a co-reactant, etchant, by-product or radical that it may meet. Such reactions run where doses overlap, and are only analogues of those on a surface. The reaction was listed by rule, so the same pair may react faster in another way, and its molecules may never have been made. Each is taken as a monomer, though some, such as BH3 and many of Al's, dimerise. Formulas show which atoms are joined, and no multiple bonds.", "method": {"program": "PySCF 2.15.1, in Gaussian basis sets with density fitting. Elements beyond Kr have scalar-relativistic core potentials, and lighter ones no relativity.", "search": "The learned potential OrbMol-v2 searched each molecule's shapes, conformers and spins. It sought the path from random guesses with the bonds half made, and by drawing the free molecules together, and followed each saddle down on both sides. Isomers of one complex are taken to interconvert freely.", "structures": "The lowest few forms of each molecule and the lowest path's saddles were relaxed in ωB97X-D3(BJ), in def2-TZVP with def2-SVP on C and H. So were that path's intermediates, and the reactants' complex and the deepest one where the potential binds them by over 34 kJ/mol, in one whole spin. That functional also gave the harmonic vibrations (by finite differences), the dipoles, the Mayer bond orders and the Hirshfeld charges, whose free atoms are spherical, spin-restricted Hartree–Fock ones.", "energies": "Single points on those structures in def2-TZVPD, with no counterpoise correction. ωB97M-V is the main method, and each molecule has the spin that is lowest in it. Open shells are unrestricted, and so is a singlet saddle, pair's complex or molecule with a partly filled d shell, where ωB97X-D3(BJ) finds that lower. Those states were tested for stability only in that functional, from which the others start. The d⁰ molecules of Cr, Ru and Os were tested too, unless a doubt says otherwise, but are taken as open shells only where all four functionals prefer that by 8 kJ/mol or more, since exact exchange favours it. Other singlet molecules are restricted and untested. r²SCAN has no exact exchange, and usually puts barriers too low. Spin–orbit coupling is left out, but for the levels of free O, OH and halogen atoms, which are from separate first-order PBE0 runs in our DFT code.", "thermal_terms": "Ideal gases at 1 bar, of rigid rotors with unscaled harmonic vibrations, each in one conformer. The entropy of modes under about 100 cm⁻¹ is damped by Grimme's formula. All the methods share these terms.", "rates": "Transition-state theory from the free reactants over each saddle, with Eckart's tunnelling. That is in series with their meeting, as hard spheres 5 Å across, and with the products' parting, by detailed balance with such a meeting (or for a single product, with its falling apart at kT/h). They're forward rates, in the limit of high pressure, with any complex in a steady state. An error of 10 kJ/mol changes one eightfold at 300 °C. The shared entropies' error can be tenfold too, and isn't in the spread."}, "known_errors": ["Against measurements on small molecules, ωB97M-V missed three of our five marks. Its reaction enthalpies are off by 7 kJ/mol on average (8%) in 27 cases with no transition metal, which passed, and by 20 (24%) in 14 with one, which missed. Its 16 rates of abstraction are off threefold on average, which passed. Its 12 other rates are off twentyfold, and their changes between like cases by 106%, which missed. The worst are its only two of transition metals: Ti(NMe2)4 with NH3 is ten million times too slow, for no known reason, and Fe(CO)4 with H2, which changes spin, 20,000 times too fast. Its 20 activation energies are off by 7 kJ/mol (42%), which missed. In that order CCSD(T), which lacks that Ti case, is off by 6%, 16%, elevenfold, eightfold and 21%. Four more cases have no calculated rate. Nearly all the rates are of silanes and germanes, and none is of Mo, W, Ru, Rh or Ir, nor of an exchange between centres, a silylation, an addition to an oxo or a transfer of O.", "In 47 random cases with a rate, most of them small, a separate search from other random starts gave one over ten times higher in 1 (2%), by 300,000 times, and over ten times lower in 2.", "DFT refines only the potential's lowest saddle for a stage, unless that fails. "], "molecules": {"Mo(CH2CHCH2)Cp(CO)2": {"spin": "singlet", "reacting_bonds": ["Mo–C 2.20 Å, order 0.59; summed over that group's 3 donor atoms, 1.98"], "charges_e": ["Mo +0.38"], "dipole_D": 3.95, "symmetry_number": 1}, "BCl3": {"spin": "singlet", "reacting_bonds": ["B–Cl 1.74 Å, order 1.33"], "charges_e": ["B +0.16"], "dipole_D": 0.0, "symmetry_number": 6}, "MoCpCl(CO)2": {"spin": "singlet", "other_spins_over_it_kJ_mol": {"triplet": {"ωB97M-V": 5.5, "PW6B95-D3(BJ)": 12.5, "PBE0-D3(BJ)": 7.4, "r²SCAN-D4": 6.7}}, "reacting_bonds": ["Mo–Cl 2.31 Å, order 0.99"], "charges_e": ["Mo +0.41"], "dipole_D": 5.04, "symmetry_number": 1}, "BCl2CH2CHCH2": {"spin": "singlet", "reacting_bonds": ["B–C 1.57 Å, order 1.14"], "charges_e": ["B +0.18"], "dipole_D": 1.27, "symmetry_number": 1}}, "reaction_enthalpy_at_298_K_kJ_mol": {"ωB97M-V": 73.2, "PW6B95-D3(BJ)": 81.8, "PBE0-D3(BJ)": 86.3, "r²SCAN-D4": 82.0, "range": "13.1 kJ/mol, 16% of their mean size", "signs": "agree"}, "of_which_zero_point_kJ_mol": -5.0, "reaction_entropy_at_298_K_J_mol_K": 54.6, "ωB97M-V_reaction_free_energy_at_1_bar_kJ_mol": {"100 °C": 53.5, "200 °C": 49.1, "300 °C": 44.7, "400 °C": 40.5}, "paths": [{"whole_spin": "singlet", "tries": 224, "path": "The lowest found. A lower one may exist.", "stages": [{"saddle_between": "the reactants' complex and an intermediate with both the old and the new bonds, by descents on the potential, whose saddle is like this one", "imaginary_mode_cm-1": "193i", "enthalpy_over_the_free_reactants_at_298_K_kJ_mol": {"ωB97M-V": 43.6, "PW6B95-D3(BJ)": 52.8, "PBE0-D3(BJ)": 51.1, "r²SCAN-D4": 58.2, "range": "14.6 kJ/mol, 28% of their mean size", "signs": "agree"}, "of_which_zero_point_kJ_mol": 3.0, "entropy_at_298_K_J_mol_K": -187.2, "parting": ["Mo–C 2.24 Å, order 0.68; summed over that group's 3 donor atoms, 1.31", "B–Cl 1.91 Å, order 0.92"], "forming": ["Mo–Cl 3.21 Å, order 0.25", "B–C 1.62 Å, order 0.99"], "charge_on_the_first_reactants_atoms_e": 0.5, "structure_Å": "Mo 0.00 0.00 0.00; C -0.93 2.20 0.05; H -1.34 2.45 -0.93; H -1.61 2.33 0.90; C 0.44 2.18 0.24; H 0.89 2.38 1.22; C 1.35 2.21 -0.96; H 1.27 3.22 -1.40; H 0.93 1.57 -1.77; C 0.51 -0.09 2.31; H 0.63 0.80 2.94; C 1.56 -0.78 1.67; H 2.61 -0.47 1.67; C 1.01 -1.86 0.94; H 1.57 -2.58 0.35; C -0.41 -1.87 1.17; H -1.12 -2.60 0.80; C -0.72 -0.75 2.00; H -1.70 -0.49 2.39; C -1.87 0.06 -0.50; O -3.00 0.02 -0.73; C 0.06 -0.98 -1.77; O 0.07 -1.57 -2.75; Cl 3.02 -0.07 -1.08; B 2.91 1.81 -0.76; Cl 3.98 2.68 -1.97; Cl 3.49 2.12 0.99"}, {"saddle_between": "an intermediate with both the old and the new bonds and the products' complex, by descents on the potential, whose saddle is like this one", "imaginary_mode_cm-1": "43i", "enthalpy_over_the_free_reactants_at_298_K_kJ_mol": {"ωB97M-V": 26.7, "PW6B95-D3(BJ)": 36.5, "PBE0-D3(BJ)": 40.4, "r²SCAN-D4": 41.4, "range": "14.7 kJ/mol, 41% of their mean size", "signs": "agree"}, "of_which_zero_point_kJ_mol": 2.4, "entropy_at_298_K_J_mol_K": -166.9, "parting": ["Mo–C 2.58 Å, order 0.42; summed over that group's 3 donor atoms, 0.79", "B–Cl 3.62 Å, order 0.04"], "forming": ["Mo–Cl 2.50 Å, order 0.82", "B–C 1.57 Å, order 1.14"], "charge_on_the_first_reactants_atoms_e": 0.28, "structure_Å": "Mo 0.00 0.00 0.00; C -1.06 3.26 -0.51; H -1.80 2.50 -0.82; H -0.71 3.74 -1.44; C 0.09 2.60 0.21; H 0.05 2.58 1.30; C 1.24 2.23 -0.40; H 2.13 1.95 0.17; H 1.40 2.40 -1.47; C 0.43 -0.95 2.16; H -0.17 -0.68 3.03; C 1.60 -0.31 1.74; H 2.10 0.51 2.26; C 2.02 -0.90 0.50; H 2.93 -0.66 -0.05; C 1.09 -1.94 0.18; H 1.17 -2.63 -0.66; C 0.08 -1.94 1.19; H -0.78 -2.61 1.25; C -1.52 -0.71 -1.03; O -2.39 -1.19 -1.61; C 0.57 0.09 -1.88; O 0.90 0.08 -2.98; Cl -1.49 4.78 1.94; B -1.89 4.30 0.31; Cl -2.01 0.81 1.25; Cl -3.28 5.06 -0.45"}], "lowest_complexes_found": [{"what": "an intermediate with both the old and the new bonds", "enthalpy_over_the_free_reactants_at_298_K_kJ_mol": {"ωB97M-V": -39.4, "PW6B95-D3(BJ)": -29.5, "PBE0-D3(BJ)": -32.1, "r²SCAN-D4": -21.7, "range": "17.7 kJ/mol, 58% of their mean size", "signs": "agree"}, "entropy_at_298_K_J_mol_K": -184.0, "parting": ["Mo–C 2.29 Å, order 0.65; summed over that group's 3 donor atoms, 1.31", "B–Cl 2.02 Å, order 0.68"], "forming": ["Mo–Cl 2.50 Å, order 0.70", "B–C 1.60 Å, order 1.09"], "charge_on_the_first_reactants_atoms_e": 0.35}]}], "rates": {"°C": [100, 200, 300, 400], "log10_rate_constant_cm3_per_molecule_and_s": {"ωB97M-V": [-22.4, -20.9, -19.9, -19.2], "PW6B95-D3(BJ)": [-23.6, -21.9, -20.8, -19.9], "PBE0-D3(BJ)": [-23.4, -21.7, -20.6, -19.8], "r²SCAN-D4": [-24.4, -22.5, -21.3, -20.4], "range": [2.0, 1.6, 1.4, 1.2]}, "ωB97M-V_log10_chance_per_collision": [-12.7, -11.4, -10.4, -9.8], "ωB97M-V_limited_at_300_°C_by": "a saddle", "ωB97M-V_tunnelling_factor_at_the_highest_saddle": [1.0, 1.0, 1.0, 1.0]}, "run_times": ["search over shapes, conformers and spins, with the learned potential OrbMol-v2, 4 runs (4 to 23 atoms): 11 to 249 s each on 4 vCPUs (AMD EPYC, Intel Xeon).", "ωB97X-D3(BJ) relaxations and vibrations, and single points in four functionals, in PySCF, 3 runs (11 to 23 atoms): 363 to 6,426 s each on 8 vCPUs (AMD EPYC, Intel Xeon).", "ωB97X-D3(BJ) relaxations and vibrations, and single points in four functionals, in PySCF (4 atoms): 66 s on 4 vCPUs (AMD EPYC).", "search for a reaction's path, with the learned potential OrbMol-v2, 2 runs (27 atoms): 2,087 to 3,456 s each on 16 vCPUs (AMD EPYC).", "ωB97X-D3(BJ) saddle search and vibrations, and single points in four functionals, in PySCF, 2 runs (27 atoms): 2,730 to 4,938 s each on 32 vCPUs (AMD EPYC, Intel Xeon).", "ωB97X-D3(BJ) relaxation of a complex, its vibrations, and single points in four functionals, in PySCF (27 atoms): 5,884 s on 32 vCPUs (Intel Xeon)."]}